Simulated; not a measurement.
{"what": "One Ar atom of 35 eV hits amorphous SiO₂ with 4.1 Si–CH₃ per nm², along the normal, as an ion from a plasma would", "aimed_at": "point 1 of an evenly scattered sequence", "series": "Other records change one of the energy, the projectile, the angle, the aim and the surface.", "method": "Born–Oppenheimer dynamics on r²SCAN forces from plane-wave PAW DFT in VASP, at a cutoff of 400 eV, with the PAW files O_GW_new, Si_GW, H_GW, C_GW_new and Ar_GW, the Γ point, Gaussian smearing of 0.08 eV and no dipole correction. Our script moved the atoms by velocity Verlet, with a varying time step. The slab was relaxed in r²SCAN, to forces of 0.09 eV/Å, and starts at rest, with no thermal or zero-point motion. The Ar arrives as a neutral atom with 35 eV far from the surface, and stands for an ion that has been neutralised on its way in. The atoms at the slab's back are on weak springs, with friction and a mass of at least 16 daltons, so that they take up the shock as a deep solid would. Atoms over 6.8 Å to the side of the first contact have a weaker friction, which takes up what would have spread sideways, unless the projectile has touched them or they're off their sites. Spin-polarised states are tried as atoms come loose. They're also tried every 70 steps while a bond is broken. From 182 fs on, up to 32 more trials come every four steps while a recoil of B, C, N, O, S, Se, Mo or W that has been torn from its bonds has no moment, or has come back with a high spin (when a lower one is tried), and up to 20 of them every ten steps while a bond is broken and there's no spin. A torn recoil counts as loose. If a trial's state is lower, and the atom or group that gains the moment is loose, that gets the difference back as motion, having been pulled back by too high a state. Otherwise the difference is lost. Whatever comes clear of the slab is taken out of the cell, and its energy is corrected for the rest of its way by calculating it and the slab apart. The run ends 60 fs after the last atom had 1 eV or was on its way out, or at a limit of time or steps. It goes on for up to 510 fs after the hardest collision while a halogen, or a projectile heavier than He, is driven in and most of the energy is potential, since it may then rebound. This one reached its limit at 384 fs, and was continued while something was on its way out, for up to half as long again. If a bond has changed, an atom other than H is over 2 Å from its place, or the slab has gained or lost an atom, it's then relaxed with its back held, which is a sudden quench.", "surface": "The slab was cut from a glass that the learned potential PET-MAD-S 1.6 quenched from the melt, and that r²SCAN+rVV10 relaxed to zero stress. Its lower part is held, and the cut bonds there are capped with H or OH. That potential chose which silanols to condense, and annealed the top, and r²SCAN+rVV10 then chose among several forms. CH₃ took the place of every silanol's OH, and one Si bears two. This is one patch of 1.5 nm² of one glass, whose sites differ from each other and from other patches'. It has strained small rings, and hollows about 5 Å deep. Its CH₃ are crowded, so taking one off can also release strain. For this impact it was repeated sideways, to 2 times the area. The cell is Si₅₈C₁₂O₁₀₈H₄₈, over 290 Å², and 11.3 Å thick. Here only 38 atoms count as its back, and the rest are free.", "known_errors": "This is one trajectory, and no yield or mean. The first collision changes smoothly with the aim and the energy, but what leaves and what damage stays can change wholly with a shift of a few tenths of an Å, as a real surface's vibrations would bring. The surface is undamaged, where one under a plasma is soon disordered. The electrons stay in their ground state, so an ion's neutralisation energy and any heating of the electrons are left out. Along the part of its path that lies no more than 1 Å outside the slab, Lindhard and Scharff's formula puts the projectile's loss to them at 2.7 eV (8% of its energy), which is only a rough guide for so slow an atom, and ignores the slab's gap, which should lessen it. The usual cells' sizes and frictions were tested with the learned potential NEP89 and a ZBL repulsion, on 780 impacts of Ar at 25 to 75 eV on 13 surfaces, against cells of about 800 to 1,500 atoms, which for the amorphous ones were wider but no deeper. The projectile's fate was the same in 97%, and the energy that it kept differed by a mean 0.4% of the impact's. Where either cell lost an atom off its top, both lost as many in about 70%. The counts of broken bonds differed by 28% of their mean. This sort of impact hasn't been checked against measurements.", "doubts": ["Some of these results are doubtful; see the notes after them."], "depths": "Depths count down from the host's top, which is the highest atom of its own elements in the slab at rest, outside any loose molecule, and are negative above that. Bonds are judged by distance.", "first_atoms_near_the_line_of_flight_in_r²SCAN": [{"atom": "H", "depth_Å": -1.21, "off_the_line_by_Å": 0.98, "bonded_to": "1 C", "its_shortest_bond_Å": 1.09, "Bader_charge_e": 0.07}, {"atom": "H", "depth_Å": -1.36, "off_the_line_by_Å": 1.54, "bonded_to": "1 C", "its_shortest_bond_Å": 1.1, "Bader_charge_e": 0.05}, {"atom": "C", "depth_Å": -1.01, "off_the_line_by_Å": 1.72, "bonded_to": "1 Si and 3 H", "its_shortest_bond_Å": 1.09, "Bader_charge_e": -0.86}, {"atom": "H", "depth_Å": -1.05, "off_the_line_by_Å": 1.84, "bonded_to": "1 C", "its_shortest_bond_Å": 1.1, "Bader_charge_e": 0.07}], "outcome_in_r²SCAN": "The Ar is reflected, and keeps 1.11 eV (3.2% of its energy). Nothing else leaves within 485 fs. No bond is left broken or new.", "the_trajectory_in_r²SCAN": {"fs": 485, "steps": 524, "the_projectile's_greatest_depth_Å": 4.56, "its_closest_approaches_Å": {"C": 2.01, "H": 1.73, "O": 2.03, "Si": 1.83}, "what_came_clear": [{"what": "Ar", "through": "the top", "clear_after_fs": 485, "kinetic_energy_far_away_eV": 1.11, "degrees_from_the_normal": 25, "turned_by_degrees": 155, "cost_of_the_rest_of_its_way_when_taken_out_eV": 0.01}], "greatest_kinetic_energy_of_one_of_the_slab's_atoms_eV": {"O": {"in_the_trajectory": 1.84, "from_a_head-on_collision_of_two_free_atoms": 28.59}, "Si": {"in_the_trajectory": 1.72, "from_a_head-on_collision_of_two_free_atoms": 33.94}, "C": {"in_the_trajectory": 5.2, "from_a_head-on_collision_of_two_free_atoms": 24.88}, "H": {"in_the_trajectory": 1.14, "from_a_head-on_collision_of_two_free_atoms": 3.36}}, "where_the_energy_is_at_the_end_eV": {"the_motion_of_all_that_left": 1.11, "the_motion_of_all_that_stayed": 8.79, "potential_energy": 7.82, "taken_up_by_friction": 19.2, "lost_by_the_total's_error": -1.91}, "some_steps": {"columns": ["fs", "the projectile's depth, Å", "its kinetic energy, eV", "its nearest atom, Å", "the slab's kinetic energy, eV", "the potential energy, eV"], "rows": [[1.0, -3.99, 35.0, "H 2.96", 0.0, 0.0], [6.0, -3.35, 34.75, "H 2.36", 0.0, 0.24], [11.0, -2.7, 33.24, "H 1.87", 0.1, 1.62], [16.1, -2.07, 29.08, "H 1.75", 1.14, 4.74], [22.5, -1.36, 22.93, "H 1.95", 3.08, 8.93], [29.0, -0.73, 17.97, "H 1.90", 7.08, 9.87], [36.3, -0.08, 14.5, "Si 1.91", 11.52, 8.88], [40.5, 0.26, 12.9, "Si 1.83", 11.07, 10.96], [91.6, 3.21, 9.04, "O 2.66", 11.54, 14.14], [221.8, 3.59, 1.56, "O 2.54", 13.4, 13.27], [327.3, 0.68, 1.38, "H 2.40", 10.84, 10.97], [485.2, -2.74, 1.12, "H 3.42", 8.79, 7.8]]}}, "the_hardest_collision": {"about": "The step with the greatest force on the projectile, before anything had left. Its potential energy counts from the slab at rest and the projectile far away, and is a single point in each method on r²SCAN's structures.", "fs": 40.5, "depth_Å": 0.26, "nearest_atom": "Si", "distance_Å": 1.83, "r²SCAN_force_eV_per_Å": 12.2, "the_projectile's_kinetic_energy_eV": 12.9, "potential_energy_eV": {"r²SCAN": 10.95, "r²SCAN+rVV10": 10.75, "PBEsol": 10.27, "RPBE": 11.7}, "the_methods'_spread": "1.43 eV, which is 4% of the impact's energy"}, "starting_structure": {"about": "36 atoms at and beneath the first contact, relaxed in r²SCAN. All places are in Cartesian Å, with x and y from the aim, and z from the host's top. The line of flight crosses x = y = 0 at z = 3.84.", "cell": [[11.864, 12.041, 0.0], [-12.232, 12.041, 0.0], [0.0, 0.0, 25.3]], "r²SCAN_gap_on_these_k-points_eV": 6.16, "atoms": ["H -0.20 -2.43 1.82", "H 3.97 0.93 1.70", "H -0.04 1.54 1.36", "H 0.41 -0.89 1.21", "H -1.31 -1.29 1.05", "H 3.80 -2.64 1.04", "C -0.29 -1.70 1.01", "C 4.56 0.92 0.78", "H 4.60 -0.10 0.40", "H 2.32 -0.50 0.37", "C -0.29 1.67 0.30", "H -0.65 2.70 0.18", "H -1.11 0.99 0.05", "O 2.33 2.50 -0.42", "Si 3.93 2.18 -0.43", "O -1.22 -3.77 -0.48", "Si -0.07 -2.63 -0.55", "O 1.34 -3.48 -0.61", "C 2.07 -0.22 -0.66", "H -0.31 4.63 -0.72", "Si 1.17 1.38 -0.80", "Si 2.90 -3.80 -0.95", "H 1.51 -1.01 -1.13", "H 3.00 -0.15 -1.23", "O -0.39 -1.75 -1.93", "O 4.30 1.79 -2.02", "O 3.32 -2.68 -2.05", "O 0.65 1.47 -2.36", "O -1.07 3.40 -2.86", "O 0.52 -3.65 -3.40", "Si 0.16 -2.07 -3.43", "Si 0.25 2.59 -3.44", "Si 3.03 -2.14 -3.54", "O 1.61 -1.33 -3.63", "O -0.88 -1.85 -4.65", "O -0.14 1.99 -4.90"]}, "notes_on_the_results": {"doubts": ["The total energy rose by up to 1.91 eV (5% of the impact's energy).", "The run reached its limit of steps at 384 fs, and was stopped at 485, so more might yet have happened."]}, "run_times": ["r²SCAN relaxation in VASP, 2 runs (226 atoms): 3,784 to 5,189 s each on 32 vCPUs (AMD EPYC).", "single points of a free atom or molecule in VASP, in several spin states (r²SCAN) (1 atoms): 32 s on 16 vCPUs (AMD EPYC).", "a leg of a r²SCAN trajectory in VASP, 9 runs (227 atoms): 5,136 to 7,375 s each on 32 vCPUs (AMD EPYC, Intel Xeon).", "single points in VASP (r²SCAN, r²SCAN+rVV10, PBEsol, RPBE), 2 runs (226 to 227 atoms): 798 to 1,049 s each on 32 vCPUs (AMD EPYC, Intel Xeon).", "single points of a free atom or molecule in VASP, in several spin states (r²SCAN, r²SCAN+rVV10, PBEsol, RPBE) (1 atoms): 54 s on 16 vCPUs (AMD EPYC).", "r²SCAN single point in VASP, with Bader's charges by critic2 (226 atoms): 591 s on 32 vCPUs (Intel Xeon)."]}